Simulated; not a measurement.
{"formula": "V12NiSn3", "space_group": "Pmmm", "property": "a calculation that gave no result", "of": {"calculation": "magnetocrystalline anisotropy", "settings": {"functional": "r2SCAN", "self-consistent": false}}, "method": {"name": "magnetocrystalline anisotropy, for the crystal as relaxed in r²SCAN", "program": "dft"}, "notes": ["The remaining notes are on the crystal's structure and ground state.", "r²SCAN can give a metal moments that are too large, or that the real one lacks, and can choose the wrong order."], "caution": "The crystal's structure or ground state is in some doubt; see the notes after the results.", "structure": {"cell": {"a": 4.912, "b": 4.923, "c": 9.857}, "sites": [["V", "2m", 0, 0.2633, 0], ["V", "2n", 0, 0.2462, 0.5], ["V", "2s", 0.5, 0, 0.1163], ["V", "2s", 0.5, 0, 0.3715], ["V", "4x", 0.256, 0.5, 0.2355], ["Ni", "1f", 0.5, 0.5, 0], ["Sn", "1h", 0.5, 0.5, 0.5], ["Sn", "2q", 0, 0, 0.2484]], "relaxed_in": "r²SCAN", "starting_structure": "a guess, made by putting other elements into a known structure and scaling its cell"}, "ground_state": {"method": "r²SCAN", "program": "dft", "energy_above_hull_meV_per_atom": 57, "magnetic_order": "antiferromagnetic"}, "notes_on_the_results": {"notes": ["The anisotropy is not settled, since the spins' response to spin–orbit coupling comes out unstable. An unstable response may be the method's fault, or the calculated collinear order may be no minimum.", "The remaining notes are on the crystal's structure and ground state.", "In its magnetic order, a distortion strains the crystal by up to 0.3% and shifts atoms by up to 0.08 Å, which is averaged out in the structure that is given."]}, "run_times": {"this_calculation": ["r²SCAN single point with force-theorem magnetic anisotropy, stopped by an error, 3 runs (16 atoms, 160 k-points, spin-polarised): 7.9 to 22 min each on 16 vCPUs (Intel Xeon), summing to 41 min."]}}